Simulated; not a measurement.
{"formula": "Fr2MnTiS4", "space_group": "Fddd", "property": "band gap", "method": {"name": "HSE06, without phonons or spin–orbit coupling, but for the values that name the coupling", "program": "dft", "known_error": "In our tests on 44 magnetic insulators of 3d metals, HSE06 missed the measured gap, mostly an edge of absorption, by 0.7 eV on average, and was usually too wide."}, "notes": ["HSE06's band edges were sought on its k-mesh, at points where the ground state's bands lie at or near their edges, and where its own levels pointed to a narrower gap. So a place that symmetry doesn't fix is usually taken from those bands, and is only rough.", "That is with the moments along c, and is only an estimate, since a magnet's band edges may be other states in the two methods.", "Coordinates of k are in the reciprocal axes of the conventional cell.", "The remaining notes are on the crystal's structure and ground state.", "Nearly all the compounds of Fr from which the hull is built are copies of like elements' compounds, so a missing competing phase is likelier than usual.", "r²SCAN+rVV10 can choose the wrong magnetic order, or give one to a crystal that really has none."], "structure": {"origin_choice": 2, "cell": {"a": 5.89, "b": 14.013, "c": 24.794}, "sites": [["Fr", "16g", 0.125, 0.125, 0.3003], ["Mn", "8a", 0.125, 0.125, 0.125], ["Ti", "8b", 0.125, 0.125, 0.625], ["S", "32h", 0.1114, 0.2828, 0.8247]], "relaxed_in": "r²SCAN+rVV10", "starting_structure": "a guess, made by putting other elements into another crystal's structure, with its cell estimated from like compounds, by learned potentials and a fit to DFT's volumes"}, "values": {"band_gap_eV": 2.31, "gap_type": "indirect", "valence_top_at": "near k = (0.49, 0, 0.02)", "conduction_bottom_at": "Γ", "least_direct_gap_eV": 2.82, "least_direct_gap_at": "near k = (0.27, 0, 0)", "band_gap_with_spin_orbit_eV": 2.31}, "ground_state": {"method": "r²SCAN+rVV10", "program": "dft", "energy_above_hull_meV_per_atom": 1, "band_gap_eV": 1.27, "band_gap_with_spin_orbit_eV": 1.27, "magnetic_order": "antiferromagnetic"}, "notes_on_the_results": {"notes": ["Spin–orbit coupling doesn't change the gap in r²SCAN+rVV10 on this structure, and so is taken not to change HSE06's."]}, "run_times": {"this_property": ["HSE06 single point with band energies (16 atoms, 12 k-points, bands at 5 k-points, spin-polarised): 1.8 min on 32 vCPUs (Intel Xeon)."]}}